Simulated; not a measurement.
{"formula": "Ta3AsP6O24", "space_group": "R3", "property": "elastic stiffness", "method": {"name": "r²SCAN, from the stresses under strains of about 1% with the atoms relaxed, at 0 K", "program": "dft", "known_error": "In our tests of r²SCAN on semiconductors and insulators without moments, the bulk modulus was typically 6% from the measured one (167 crystals), and the shear modulus 4%, mostly too high (57)."}, "notes": ["The constants are the independent ones, in Voigt's notation, with x along a and y in the plane of a and b.", "The first three moduli are a polycrystal's, as Hill's means of Reuss's and Voigt's bounds, and they give the sound speeds and the Debye temperature. The hydrostatic bulk modulus is a single crystal's, in the limit of zero pressure. The minimum conductivity is Cahill's estimate of what vibrations alone would carry in the same solid fully disordered, at high temperature, and isn't the crystal's.", "An elastically stable crystal can still have unstable vibrations.", "The values leave out spin–orbit coupling.", "The remaining notes are on the crystal's structure and ground state.", "In a wide-gap oxide of Ti, V, Nb, Ta, Mo or W, the gap in r²SCAN is typically 0 to 15% below the measured edge of absorption, by our tests."], "structure": {"cell": {"a": 8.644, "c": 22.398}, "sites": [["Ta", "3a", 0, 0, 0], ["Ta", "3a", 0, 0, 0.215], ["Ta", "3a", 0, 0, 0.4963], ["As", "3a", 0, 0, 0.7104], ["P", "9b", 0.008, 0.2812, 0.1056], ["P", "9b", 0.0532, 0.668, 0.2733], ["O", "9b", 0.0184, 0.1892, 0.1631], ["O", "9b", 0.0213, 0.8257, 0.5492], ["O", "9b", 0.0661, 0.2069, 0.0525], ["O", "9b", 0.0772, 0.2365, 0.7647], ["O", "9b", 0.1468, 0.6751, 0.9289], ["O", "9b", 0.1563, 0.4787, 0.1129], ["O", "9b", 0.1839, 0.735, 0.3245], ["O", "9b", 0.1796, 0.7286, 0.6195]], "relaxed_in": "r²SCAN", "starting_structure": "a guess, made by putting other elements into another crystal's structure, and relaxing or resizing it with learned potentials"}, "values": {"bulk_modulus_GPa": 54.8, "shear_modulus_GPa": 35.7, "young_modulus_GPa": 87.9, "poisson_ratio": 0.23, "elastically_stable": true, "elastic_constants_GPa": {"C11": 105, "C12": 30.2, "C13": 38.6, "C33": 73.0, "C44": 47.8, "C14": -10.9, "C15": 1.9}, "density_g_per_cm3": 4.08, "hydrostatic_bulk_modulus_GPa": 54.3, "bulk_modulus_bounds_GPa": [54.3, 55.2], "shear_modulus_bounds_GPa": [33.1, 38.2], "universal_anisotropy_index": 0.79, "bulk_over_shear_modulus": 1.54, "young_moduli_along_x_y_z_GPa": [79.8, 79.8, 50.9], "linear_compressibilities_along_x_y_z_per_TPa": [5.01, 5.01, 8.4], "longitudinal_sound_speed_km_per_s": 5.01, "transverse_sound_speed_km_per_s": 2.96, "mean_sound_speed_km_per_s": 3.27, "debye_temperature_K": 402, "minimum_lattice_thermal_conductivity_W_per_m_K": 1.0}, "ground_state": {"method": "r²SCAN", "program": "dft", "energy_above_hull_meV_per_atom": 0, "magnetic_order": "none"}, "run_times": {"this_property": ["r²SCAN relaxation in a fixed cell for the elastic constants, 5 runs (34 atoms, 50 k-points): from 23 s (5 steps) to 1.9 min (9 steps) on 16 vCPUs (AMD EPYC), summing to 7.4 min."]}}